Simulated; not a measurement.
{"formula": "Fr2VSe2S", "space_group": "C2/m", "property": "effective masses", "method": {"name": "r²SCAN+rVV10 without spin–orbit coupling or phonons, as the bare bands' conductivity masses, averaged over each edge's carriers at 300 K", "program": "The DFT code and BoltzTraP2 26.3.1"}, "notes": ["A carrier's mass is the harmonic mean over directions.", "The distance to the next band is the least at one k-point, among the states within 0.1 eV of the edge.", "Values are capped at 50 mₑ. A heavier mass is only rough, and the interpolation's noise can make it far too light.", "Coordinates of k are in the reciprocal axes of the conventional cell.", "The remaining notes are on the crystal's structure and ground state.", "Nearly all the compounds of Fr from which the hull is built are copies of like elements' compounds, so a missing competing phase is likelier than usual."], "caution": "Some of these results are doubtful; see the notes after them.", "values": {"electron_mass_mₑ": 5.9, "electron_masses_by_direction_mₑ": {"at 18° from the normal to the ab plane": 3.4, "at 18° from a": 7.1, "along b": 14}, "electron_density_of_states_mass_mₑ": 6.6, "effective_density_of_conduction_states_at_300_K_per_cm3": 4.3e+20, "conduction_bottom_at": "Γ", "distance_to_the_next_conduction_band_eV": 0.29, "hole_mass_mₑ": 6.4, "hole_masses_by_direction_mₑ": {"along b": 2.4, "at 8° from c": 34, "at 8° from the normal to the bc plane": "over 50"}, "hole_density_of_states_mass_mₑ": 8.7, "effective_density_of_valence_states_at_300_K_per_cm3": 6.5e+20, "valence_top_at": "zone-boundary point k = (0.5, 0.5, −0.5)", "distance_to_the_next_valence_band_eV": 0.88}, "structure": {"cell": {"a": 14.323, "b": 7.454, "c": 10.356, "beta": 126.57}, "sites": [["Fr", "4i", 0.0781, 0, 0.3466], ["Fr", "4i", 0.2837, 0, 0.1793], ["V", "4i", 0.4018, 0, 0.8448], ["Se", "4i", 0.2181, 0, 0.7764], ["Se", "4i", 0.3998, 0, 0.6233], ["S", "4g", 0, 0.2636, 0]], "relaxed_in": "r²SCAN+rVV10", "starting_structure": "a guess, made by putting other elements into another crystal's structure, with its cell estimated from like compounds, by learned potentials and a fit to DFT's volumes"}, "ground_state": {"method": "r²SCAN+rVV10", "program": "dft", "energy_above_hull_meV_per_atom": 8, "magnetic_order": "none"}, "notes_on_the_results": {"notes": ["Holes, whose edge lies at the zone-boundary point k = (0.5, 0.5, −0.5): 2.36 mₑ along b, 34.1 at 8° from c and 69 at 8° from the normal to the bc plane, with a harmonic mean of 6.43. Their density-of-states mass, with all bands and valleys, is 8.71 mₑ. At the edge's own wavevector, the next band lies 1.03 eV lower. Among the states within 0.1 eV of the edge, that vertical distance falls to about 0.88 eV.", "The gap of these bands, 0.95 eV, is well under HSE06's with spin–orbit coupling, 2.08, so their edges may be other states than the real ones, or have other shapes.", "The remaining notes are on the crystal's structure and ground state.", "At its size, the gap in r²SCAN+rVV10 is typically 20 to 40% too narrow, by our tests, and can be under half the real one."], "on_the_method": {"known_error": "We have no test on bands as narrow as its electrons' and holes', whose masses depend strongly on the functional, and whose real carriers often hop as small polarons."}}, "run_times": {"this_property": ["r²SCAN+rVV10 single point with band energies, 5 runs (12 atoms, 60 k-points): from 36 s (bands at 62 k-points) to 2.4 min (bands at 320 k-points) on 16 vCPUs (Intel Xeon), summing to 6.5 min.", "r²SCAN+rVV10 single point with band energies (12 atoms, 60 k-points, bands at 1 k-point): 1.8 min on 4 vCPUs (Intel Xeon).", "BoltzTraP2, band interpolation and Boltzmann transport (12 atoms, 4 bands, 319 irreducible k-points): 4 s on 4 vCPUs (AMD EPYC).", "Together these used 1.9 vCPU-hours."]}}